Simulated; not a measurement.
{"property": "local vibrational modes of a defect", "host": "4H-SiC", "formula": "SiC", "defect": "N on a site of C paired with P on a site of C", "symbol": "N_C–P_C", "charge": "0", "space_group_of_the_host": "P6_3mc", "series": ["Local modes of N on a site of C paired with another defect, in 4H-SiC", "Local modes of N_C–P_C in 4H-SiC, by charge", "Local modes of N_C–P_C(0) across hosts"], "method": "Every value is calculated by DFT, and not measured, in the plane-wave PAW program VASP 6.6.1, and is in the meta-GGA r²SCAN unless it's under another method's name. The cell has 160 sites, on the lattice of r²SCAN in our DFT code, with one mean-value k-point, a cutoff of 500 eV and the PAW files C_GW_new, N_GW_new, P_GW and Si. Each run began with a rough one in PBEsol. The form and spin that it starts from were the lowest at this charge in HSE06, in a search of many sites, shapes and spins in our DFT code, on an earlier build, in which this charge is stable for some Fermi levels. That leaves out states whose carrier spreads into the host's bands. Such a search misses a lower form in about 4% of cases. r²SCAN relaxed that start, and moved the light atom (N#1) by ±0.02 Å along three axes. The other force constants began as the perfect supercell's in r²SCAN, with guessed springs for new bonds. Those that a local mode needs were then calculated, by further moves along it, until at least 95% of it lay along calculated moves. That analysis is by our own code. To compare methods, r²SCAN, the screened hybrid HSE06 and the GGAs PBEsol and RPBE were each set to relax the defect in a cell of 96 sites with one k-point, and to move it there along the highest of those modes, up to three (only the highest of a degenerate set), allowing for a small change in their shape. All keep that one lattice. Each method's own would change its values. There is no dispersion term, spin–orbit coupling, temperature or zero-point expansion of the lattice.", "lab_check": "For modes of heavier atoms, r²SCAN passed a check against 45 measured lines in semiconductors, with none in an oxide. It found no mode for one. Its harmonic values of the rest were 2.0% off on average and 9% at worst, and its changes between defects in one host were 8% off, with the right sign in 269 of the 270 that were over 3%. HSE06 was about 2% off, and PBEsol and RPBE 3 to 4% too low. Over both H and heavier atoms, 45 isotope shifts were 4.6% off. Most of the measured lines were read in abstracts, reviews and tables, and no mode in a gap of the host's bands was among them.", "known_error": "Most defects' modes in such crystals differ by under 3% between this cell and a smaller one. But among those for which the smaller was given up, as here, they differed by up to 15%, and no cell larger than this one was tried. Harder PAW files at 950 eV changed 115 defects' modes by 0.5% on average and 7% at most. Moving every atom changed three defects' by at most 0.2%. A mode near a band's edge can count as local in one cell and not in another, and one can be missed if it's weakly localised, above all in a gap, or if it lies mostly on a displaced neighbour. Under 1,000 cm⁻¹ HSE06's values, which come from its forces, are now and then rough. ", "definitions": "A local mode here lies outside the perfect crystal's phonon bands (over 1% above their top, or in a gap and 2.5% clear of them), and has at least 30% of its kinetic energy on the light atoms and their neighbours. The defect's other atoms may have modes of their own, which are given apart, and only where they were calculated and lie over 2% above the bands. The point group is that of the atoms within about 3 Å of the defect, to 0.05 Å. Modes that it makes degenerate are given as one, at their mean, since the cell's shape and its k-points can split them, and can lower the point group too. Wavenumbers are harmonic unless they're called anharmonic, and are for each element's commonest isotope. Whether a mode shows in infrared absorption or Raman scattering isn't calculated. A light atom's force constants and own wavenumbers are with every other atom held, along its three principal axes, and aren't lines of a spectrum. Its quartiles are those of the wavenumbers among which its kinetic energy along that axis is shared once all atoms move. Inside the host's bands these are rough, since they rest mostly on the perfect crystal's force constants, and are no sharp lines. A small v is a vacancy.", "notes": ["A smaller cell, of 96 sites, was tried first and given up. A light atom's bond came out 1.1% off the search's.", "PBEsol has no values, as by our test it relaxed to another structure, or put the unpaired electrons elsewhere.", "RPBE has no values, as by our test it relaxed to another structure, or put the unpaired electrons elsewhere."], "structure_in_r²SCAN": {"shape": "One N lies on a 4-fold site of C, with 4 Si at 1.82 to 1.97 Å. One P lies on a 4-fold site of C, with 4 Si at 2.15 to 2.29 Å. Those two atoms are 2.98 Å apart. Of the host's other atoms, these have drawn together: Si–Si from 3.08 to 2.47 Å.", "point_group": "Cs", "atoms_Å": {"N#1": "0.000 0.000 0.000", "Si#2": "1.543 -0.799 0.528", "Si#3": "-1.548 -0.801 0.524", "Si#4": "-0.002 0.661 -1.811", "Si#5": "-0.004 1.944 0.302", "P#6": "0.000 -1.492 -2.578", "C#7": "3.037 0.130 -0.144", "C#8": "-3.040 0.129 -0.149"}, "largest_force_left_eV/Å": 0.007}, "electrons_in_r²SCAN": {"net_spin_μB": 0, "least_gap_within_one_spin_at_the_k_point_eV": 1.03, "energies_of_other_net_spins_above_it_unrelaxed_with_96_sites_and_one_k_point_eV": {"2 μB": 0.99}}, "top_of_the_host's_phonon_bands_in_r²SCAN": "956 cm⁻¹, from the force constants of a perfect cell of 160 sites. Those lack the long-range field of the longest longitudinal optical waves, which may lie higher, or in a gap. Without that field a gap among the optical bands can also close, and a mode in it then isn't listed.", "local_modes": [{"r²SCAN_wavenumber_cm⁻¹": 715, "degeneracy": 1, "lies": "in the gap between the host's phonon bands, from 627 to 740 cm⁻¹", "shares_of_its_kinetic_energy": {"N#1": 0.44, "C#8": 0.1, "C#7": 0.09, "Si#2": 0.09, "Si#3": 0.09}, "moves_for_a_longest_of_1": {"N#1": "-1.00 0.02 -0.02", "Si#2": "0.30 -0.10 0.08", "Si#3": "0.29 0.10 -0.07", "Si#4": "-0.09 -0.01 0.01", "C#7": "-0.43 0.21 -0.14", "C#8": "-0.44 -0.23 0.14"}, "changes_of_bonds_with_those_moves": {"N#1–Si#2": 1.18, "N#1–Si#3": -1.15}, "direction_of_N#1's_move": "89° from the c axis", "isotopes_in_r²SCAN": [{"change": "¹⁵N in place of ¹⁴N at N#1", "wavenumber_cm⁻¹": 703, "shift_cm⁻¹": -12.2}], "by_method_with_96_sites_and_one_k_point_cm⁻¹": {"r²SCAN": 690, "HSE06": 702}, "methods'_range_as_%_of_their_mean": 1.7}], "light_atoms_in_r²SCAN": [{"atom": "N#1", "neighbours_Å": {"Si#2": 1.816, "Si#3": 1.82, "Si#4": 1.928, "Si#5": 1.967}, "principal_axes": [{"axis": "-1.00 0.01 -0.02", "force_constant_eV/Å²": 24.1, "own_wavenumber_cm⁻¹": 684, "quartiles_cm⁻¹": [710, 710, 750]}, {"axis": "0.02 0.19 -0.98", "force_constant_eV/Å²": 14.5, "own_wavenumber_cm⁻¹": 531, "quartiles_cm⁻¹": [470, 550, 590]}, {"axis": "0.01 0.98 0.19", "force_constant_eV/Å²": 12.1, "own_wavenumber_cm⁻¹": 485, "quartiles_cm⁻¹": [380, 480, 550]}]}], "bonds_by_method_with_96_sites_and_one_k_point_Å": {"mean from N#1 to Si#2 and Si#3": {"r²SCAN": 1.835, "HSE06": 1.83}}, "host_crystal": {"primitive_cell_Å": ["3.0779 0.0000 0.0000", "-1.5390 2.6655 0.0000", "0.0000 0.0000 10.0772"], "supercell_matrices": {"160 sites": [[0, 4, 0], [2, -1, -1], [-5, -2, 0]], "96 sites": [[4, 2, 0], [-2, 2, 0], [1, 2, 1]]}}, "run_times": ["r²SCAN relaxation, force constants and local modes, in VASP, in the small cell (96 atoms): 880 s on 16 vCPUs (AMD EPYC).", "r²SCAN relaxation, force constants and local modes, in VASP, in the main cell (160 atoms): 1,651 s on 16 vCPUs (AMD EPYC).", "r²SCAN relaxation and displacements, in VASP, in the small cell (96 atoms): 702 s on 16 vCPUs (AMD EPYC).", "HSE06 relaxation and displacements, in VASP, in the small cell (96 atoms): 720 s on 32 vCPUs (Intel Xeon).", "PBEsol relaxation and displacements, in VASP, in the small cell (96 atoms): 332 s on 16 vCPUs (AMD EPYC).", "RPBE relaxation and displacements, in VASP, in the small cell (96 atoms): 282 s on 16 vCPUs (AMD EPYC).", "r²SCAN single point at another spin, in VASP, in the small cell (96 atoms): 123 s on 16 vCPUs (AMD EPYC)."]}